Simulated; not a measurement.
{"property": "how strain changes a point defect's energies", "host": "4H-SiC", "formula": "SiC", "defect": "P on a site of Si paired with an interstitial F", "symbol": "P_Si–F_i", "method": "Plane-wave PAW DFT, in a supercell of 160 sites with one k-point away from Γ, Gaussian smearing of 0.01 eV and no symmetry, at 0 K and without vibrations, dispersion or spin–orbit coupling. Each charge starts from its own lowest site, structure and spin, which a search of many sites, rebonded shapes and random moves had found in r²SCAN and HSE06, without strain and with an older build. HSE06 relaxed the atoms to 0.005 eV/Å without strain, and to 0.01 at each strain of the series. DD-r²SCAN and r²SCAN each moved the atoms again, without strain. Each method has its own lattice and elastic constants, and its cutoff's middle is 510 eV in HSE06, 570 eV in DD-r²SCAN and 570 eV in r²SCAN. DD-r²SCAN is a dielectric-dependent global hybrid on r²SCAN, whose 15.1% of exact exchange is the inverse of r²SCAN's optical permittivity. G₀W₀ gives only the slope of the host's gap, on r²SCAN's orbitals and lattice and among 6×6×2 k-points. Each relaxed cell was searched for lower electronic states. A strained one starts from the unstrained structure and magnetic order, so another form may come lower under strain. Dipoles come from the stress less the perfect supercell's, averaged over the defect's own symmetry. Charged formation energies have Kumagai and Oba's correction, with r²SCAN's static permittivity and its slope in the strain. Their dipoles take the band edge's own slope, in place of the program's estimated offset.", "known_error": "Against measurements, and as a share of their mean size, HSE06 missed the volumes of 12 dopants in Si, Ge, GaAs and diamond by 20% on average, the pressure shifts of 16 levels in Si, Ge, GaAs and InP by 19%, and the traceless dipoles of 6 defects in Si and diamond by 26%, with every clear sign right. Most of those levels' shifts are largely the band's own. No other host was checked, and so no oxide or nitride.", "definitions": "Strain and stress are positive in tension. The conventional cell's a lies along x and its b in the plane of x and y, and tensors are listed as xx, yy, zz, yz, xz and xy. The elastic dipole is minus the formation energy's slope in the strain, with the atoms' chemical potentials fixed. The relaxation volume is that energy's slope in the pressure, where 1 Å³ is 6.24 meV/GPa. It's the crystal's change of volume at a fixed number of sites. An atom's listed neighbours are only its nearest, and may leave out bonds that are over about a tenth longer. A charged defect's values depend on where its electrons go, and have the Fermi level tied to the valence band's top unless they name the conduction band. Where a strain splits either edge, dipoles and slopes take its mean, while the series takes the highest valence state and the lowest conduction one. Under biaxial strain the crystal is a film on the named plane with a free face, and under uniaxial stress a bar along the named direction with free sides, both by linear elasticity. Slopes are for the printed orientation under each equivalent plane or direction. The series takes at each sign the one that lowers the energy most, as if the defect could turn. Each charge is oriented and turned by itself, so the difference of two charges' printed slopes needn't be a level's. The values hold only for the printed form and its copies under the host's symmetry. Any form on an unlike site or along an unlike bond (basal instead of along c, or the reverse) wasn't strained, though it can lie close in energy and have slopes of the other sign.", "notes": ["At the charge +2: In the search this pair lay above its separated parts at every Fermi level, so it isn't bound, and would last only while they can't move."], "host_crystal": {"space_group": "P6_3mc", "a_b_c_Å": {"HSE06": [3.073, 3.073, 10.056], "DD-r²SCAN": [3.069, 3.069, 10.048], "r²SCAN": [3.078, 3.078, 10.077]}, "volume_per_atom_Å3": {"HSE06": 10.28, "DD-r²SCAN": 10.25, "r²SCAN": 10.33}, "bulk_modulus_GPa": {"HSE06": 232, "DD-r²SCAN": 235, "r²SCAN": 227}, "elastic_constants_in_HSE06_GPa": {"C11": 528, "C12": 115, "C13": 57, "C33": 577, "C44": 171, "C66": 207}, "band_gap_eV": {"HSE06": 3.15, "DD-r²SCAN": 3.51, "r²SCAN": 2.61}, "gap_under_pressure_meV_per_GPa": {"HSE06": 2.3, "DD-r²SCAN": 3.0, "r²SCAN": 2.3, "G₀W₀": 4.4}, "dipole_to_add_per_unit_charge_for_the_conduction_band_in_HSE06_eV": [-2.6, -2.6, 6.8, 0.0, 0.0, 0.0]}, "states": [{"charge": 2, "net_spin_μB": 0, "structure_in_HSE06": {"point_group_within_0.1_Å": "1", "in_words": "One P has 4 C at 1.79 to 1.81 Å, and lies 0.15 Å from a site of Si, which in the perfect crystal has 4 neighbours at a mean 1.89 Å. One F lies between the sites, with 1 C at 1.43 Å and 1 Si at 1.71 Å. One C has 1 F at 1.43 Å, 1 P at 1.81 Å and 2 Si at 1.90 to 1.93 Å, and lies 0.48 Å from a site of C, which in the perfect crystal has 4 neighbours at a mean 1.88 Å. The host's other largest moves are Si by 0.72 Å.", "nearest_atoms_Å": ["C 0.57 0.20 0.37", "F 0.41 0.50 -1.02", "P -0.98 -0.70 0.65", "Si 0.62 0.24 -2.71", "C -0.94 -0.67 2.44", "C -0.91 -2.35 -0.08", "C -2.37 0.20 -0.09", "Si 2.22 -0.71 0.63", "Si 0.61 2.10 0.70"]}, "Bader_charges_and_volumes_in_HSE06": "P +2.61 e and 6.3 Å³; F -0.82 e and 8.7 Å³; C -1.41 e and 11.5 Å³; the perfect host's C -2.86 e and 16.3 Å³; the perfect host's Si +2.86 e and 4.3 Å³", "elastic_dipole_eV": {"HSE06": [5.4, 5.4, 22.0, -0.3, -0.4, 0.2], "DD-r²SCAN": [5.2, 5.1, 22.5, -0.3, -0.4, 0.2], "r²SCAN": [5.6, 5.6, 22.4, -0.3, -0.4, 0.1]}, "relaxation_volume_Å3": {"HSE06": 7.6, "DD-r²SCAN": 7.5, "r²SCAN": 8.0}, "relaxation_volume_with_the_Fermi_level_at_the_conduction_band_Å3": {"HSE06": 8.3, "DD-r²SCAN": 8.5, "r²SCAN": 8.7}, "slopes_of_the_formation_energy": {"meV_per_%_of_biaxial_strain": {"(0 0 1)": {"HSE06": -64, "DD-r²SCAN": -62, "r²SCAN": -73}}, "meV_per_%_of_strain_under_uniaxial_stress": {"[1 0 0]": {"HSE06": -25, "DD-r²SCAN": -25, "r²SCAN": -29}, "[1 1 0]": {"HSE06": -27, "DD-r²SCAN": -26, "r²SCAN": -30}, "[0 1 0]": {"HSE06": -24, "DD-r²SCAN": -23, "r²SCAN": -28}}}}, {"charge": 0, "net_spin_μB": 0, "structure_in_HSE06": {"point_group_within_0.1_Å": "m", "in_words": "One P has 4 C at 1.82 to 1.84 Å, and lies on a site of Si, which in the perfect crystal has 4 neighbours at a mean 1.88 Å. One F lies between the sites, with 3 Si at 1.86 to 1.88 Å.", "nearest_atoms_Å": ["P 0.00 0.89 0.94", "F 0.00 -0.89 -0.94", "C 0.00 0.88 2.76", "C 0.00 2.60 0.32", "C 1.54 0.06 0.38", "C -1.54 0.06 0.37", "Si 1.50 -0.02 -1.60", "Si -1.51 -0.02 -1.60", "Si 0.00 -2.65 -1.59"]}, "Bader_charges_and_volumes_in_HSE06": "P +2.40 e and 6.7 Å³; F -1.00 e and 7.3 Å³", "elastic_dipole_eV": {"HSE06": [7.3, 9.0, 9.7, 0.3, 0.0, 0.0], "DD-r²SCAN": [7.5, 9.2, 10.1, 0.3, 0.0, 0.0], "r²SCAN": [7.6, 9.4, 10.1, 0.2, 0.0, 0.0]}, "relaxation_volume_Å3": {"HSE06": 6.0, "DD-r²SCAN": 6.1, "r²SCAN": 6.4}, "slopes_of_the_formation_energy": {"meV_per_%_of_biaxial_strain": {"(0 0 1)": {"HSE06": -144, "DD-r²SCAN": -149, "r²SCAN": -152}}, "meV_per_%_of_strain_under_uniaxial_stress": {"[1 0 0]": {"HSE06": -47, "DD-r²SCAN": -49, "r²SCAN": -50}, "[1 1 0], [0 1 0]": {"HSE06": -62, "DD-r²SCAN": -65, "r²SCAN": -66}}}}], "levels": [{"transition": "(+2/0)", "notes": ["These charges' lowest forms are different centres, on unlike sites. So this level and its shifts hold only if the defect can move from one to the other."], "above_the_valence_band_eV": {"HSE06": 0.55, "DD-r²SCAN": 0.64, "r²SCAN": 0.12}, "growth_of_its_distance_from_the_valence_band_meV_per_GPa": {"HSE06": -5, "DD-r²SCAN": -4, "r²SCAN": -5}, "growth_of_its_distance_from_the_conduction_band_meV_per_GPa": {"HSE06": 7, "DD-r²SCAN": 7, "r²SCAN": 7}}], "agreement_of_the_methods": "Each of the defect's volumes and slopes has 3 methods. Of the 12 that aren't close to zero, they agree on every sign, and their range is a median 7% of the largest size. They agree on the order of the charges' volumes.", "series_in_HSE06": {"hydrostatic_pressure": {"volume_change_%": [-1.5, 0.0, 1.5], "pressure_GPa": [3.6, 0.0, -3.38], "band_gap_eV": [3.153, 3.146, 3.138], "charge_+2": {"change_in_formation_energy_meV": [166, 0, -161], "the_same_at_the_conduction_band_meV": [180, 0, -177], "mean_distance_from_P_to_its_4_nearest_C_Å": [1.796, 1.805, 1.814], "mean_distance_from_F_to_its_1_nearest_C_Å": [1.43, 1.434, 1.438]}, "charge_0": {"change_in_formation_energy_meV": [133, 0, -128], "mean_distance_from_P_to_its_4_nearest_C_Å": [1.819, 1.828, 1.837], "mean_distance_from_F_to_its_3_nearest_Si_Å": [1.86, 1.867, 1.874]}, "(+2/0)_between_different_centres_above_the_valence_band_eV": [0.537, 0.554, 0.57]}, "biaxial_strain_on_(0 0 1)": {"strain_%": [-2.0, -1.0, 0.0, 1.0, 2.0], "stress_GPa": [-13.7, -6.58, 0.0, 6.06, 11.62], "volume_change_per_unit_strain": 1.8, "band_gap_eV": [2.986, 3.073, 3.146, 3.145, 3.042], "rise_of_the_valence_top_beyond_its_mean_slope_meV": [13, 3, 0, 64, 161], "charge_+2": {"change_in_formation_energy_meV": [152, 70, 0, 59, 182], "the_same_at_the_conduction_band_meV": [-168, -76, 0, 57, -27], "mean_distance_from_P_to_its_4_nearest_C_Å": [1.784, 1.794, 1.805, 1.816, 1.827], "mean_distance_from_F_to_its_1_nearest_C_Å": [1.433, 1.434, 1.434, 1.434, 1.435]}, "charge_0": {"change_in_formation_energy_meV": [288, 144, 0, -144, -289], "mean_distance_from_P_to_its_4_nearest_C_Å": [1.806, 1.817, 1.828, 1.84, 1.851], "mean_distance_from_F_to_its_3_nearest_Si_Å": [1.845, 1.856, 1.867, 1.878, 1.888]}, "(+2/0)_between_different_centres_above_the_valence_band_eV": [0.622, 0.59, 0.554, 0.452, 0.318]}, "uniaxial_stress_along_[1 0 0]_unless_another_is_named": {"strain_%": [-1.0, 0.0, 1.0], "stress_GPa": [-5.12, 0.0, 4.87], "volume_change_per_unit_strain": 0.71, "band_gap_eV": [3.04, 3.146, 3.069], "rise_of_the_valence_top_beyond_its_mean_slope_meV": [55, 0, 50], "charge_+2": {"direction": ["[0 1 0]", null, "[1 1 0]"], "change_in_formation_energy_meV": [132, 0, 70], "the_same_at_the_conduction_band_meV": [-80, 0, -84], "mean_distance_from_P_to_its_4_nearest_C_Å": [1.8, 1.805, 1.809], "mean_distance_from_F_to_its_1_nearest_C_Å": [1.434, 1.434, 1.434]}, "charge_0": {"direction": ["[1 0 0]", null, "[1 1 0]"], "change_in_formation_energy_meV": [46, 0, -61], "mean_distance_from_P_to_its_4_nearest_C_Å": [1.824, 1.828, 1.833], "mean_distance_from_F_to_its_3_nearest_Si_Å": [1.864, 1.867, 1.871]}, "(+2/0)_between_different_centres_above_the_valence_band_eV": [0.511, 0.554, 0.488]}}, "run_times": ["HSE06 relaxation and search for lower states of the perfect supercell, in the DFT code (160 atoms): 21 s on one H100.", "HSE06 relaxation and search for lower states, in the DFT code, 2 runs (161 atoms): 25 to 34 s each on one H100.", "HSE06 relaxations and searches for lower states under strain of the perfect supercell, in the DFT code, 5 runs (160 atoms): 33 to 60 s each on one H200.", "HSE06 relaxations and searches for lower states under strain, in the DFT code, 2 runs (161 atoms): 137 to 140 s each on one H100.", "DD-r²SCAN relaxation and search for lower states of the perfect supercell, in the DFT code (160 atoms): 26 s on one H100.", "DD-r²SCAN relaxation and search for lower states, in the DFT code, 2 runs (161 atoms): 28 to 35 s each on one H100.", "r²SCAN relaxation and search for lower states of the perfect supercell, in the DFT code (160 atoms): 89 s on 8 vCPUs (AMD EPYC).", "r²SCAN relaxation and search for lower states, in the DFT code, 2 runs (161 atoms): 103 to 189 s each on 8 vCPUs (AMD EPYC, Intel Xeon)."]}